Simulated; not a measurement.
{"formula": "CaAu6Sn2", "space_group": "P4/mmm", "property": "orbital make-up of the electronic states", "method": {"name": "r²SCAN, with Löwdin's projections of the states", "program": "our DFT code", "known_error": "In our tests on 61 crystals, our DFT code and VASP agreed within 0.05 eV on a centre and 1 point on a share nine times in ten, but another choice of orbitals often changes a share by 10 to 60% of itself, and typically moves a centre by 0.1 eV, or by 0.3 for an early metal's d and 0.7 for a metal's p."}, "notes": ["Our DFT code projects the states on free atoms' orbitals, made orthogonal by Löwdin's method, and our own script averages over energy, so counts and shares are approximate.", "A shell's centre is the mean energy of the middle 80% of its filled states, over all its element's atoms, and its marks are the means around their 10% and 90% points. Its count includes its share of the bonds, so a formally empty shell has one too.", "Energies are from the Fermi level, and states are counted down to −12 eV, or −17 for Sn 5s and Sn 5p. A shell may have gaps between its marks, so its centre is a mean and needn't be a level. Weight in a distant band can pull a mark far out, and the centre too.", "Densities of states are of both spins, and are converged to about 5%, except beside narrow peaks and in dips. Those at the Fermi level are averaged over about 0.1 eV, so beside a steep edge they take in its tail.", "The rest of the states lies in shells that aren't named, such as most elements' outer s, or in no orbital, as between the atoms. Most metals' empty p shells aren't projected on, so their neighbours' counts and shares take in part of that weight.", "The empty d shell of Ca is projected on for the shares, and not for the counts.", "The d shell of Ca is wide enough to take in part of the neighbours' states, so its weight at the Fermi level can be too high.", "These states are calculated without spin–orbit coupling, which would split Au 5d and Sn 5p."], "structure": {"cell": {"a": 4.734, "c": 8.676}, "sites": [["Ca", "1a", 0, 0, 0], ["Au", "1b", 0, 0, 0.5], ["Au", "1d", 0.5, 0.5, 0.5], ["Au", "4i", 0, 0.5, 0.3095], ["Sn", "2h", 0.5, 0.5, 0.1598]], "relaxed_in": "r²SCAN", "starting_structure": "a guess, made by putting other elements into a known structure and scaling its cell"}, "values": {"filled_shells": {"Au 5d": {"electrons_per_atom": 9.7, "centre_eV": -4.54, "lower_mark_eV": -6.2, "upper_mark_eV": -2.8}, "Sn 5s": {"electrons_per_atom": 1.5, "centre_eV": -8.21, "lower_mark_eV": -10.3, "upper_mark_eV": -2.4}, "Sn 5p": {"electrons_per_atom": 3.2, "centre_eV": -3.61, "lower_mark_eV": -7.1, "upper_mark_eV": -0.7}}, "states_at_the_fermi_level_per_eV_per_atom": 0.29, "mean_states_per_eV_per_atom_in_ranges_from_the_fermi_level": {"−1.5 to 0 eV": 0.34, "−0.3 to 0 eV": 0.28, "0 to 0.3 eV": 0.27, "0 to 1.5 eV": 0.3}, "shares_at_the_fermi_level_percent": {"Sn 5p": 26, "Au 5d": 18, "Ca 3d": 11, "Sn 5s": 6, "the rest": 38}, "states_at_the_fermi_level_per_eV_per_atom_of_its_element": {"Ca 3d": 0.29, "Au 5d": 0.081, "Sn 5s": 0.083, "Sn 5p": 0.35}}, "ground_state": {"method": "r²SCAN", "program": "our DFT code", "energy_above_hull_meV_per_atom": 122, "magnetic_order": "none"}, "notes_on_the_results": {"notes": ["Within 1.5 eV of the Fermi level the density of states, per eV and atom and averaged over about 0.1 eV, is highest (0.41) at −1.40 eV. Within 1.5 eV of the Fermi level it is lowest (0.27) at +0.15 eV."]}, "run_times": {"this_property": ["Our DFT code, r²SCAN single point with density of states, 2 runs (9 atoms, 256 k-points, 1,568-point k-mesh for the density of states): 15 to 20 s each on 16 vCPUs (AMD EPYC).", "Of these, the runs added for the analysis of the shells (methods run: r²SCAN) used 5.3 vCPU-minutes.", "Of these, the runs added for the analysis of the Fermi level (methods run: r²SCAN) used 4.0 vCPU-minutes.", "A calculation may also rest on runs that weren't added for it."]}}